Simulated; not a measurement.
{"material": "F-43m CdSe(111)A on P6₃/mmc LaSeF(0001)", "family": "junctions of semiconductors and insulators", "design": {"substrate": "LaSeF", "film": "CdSe F-43m", "fit": 1}, "method": "One abrupt interface between two stoichiometric slabs in vacuum, at 0 K, with the film strained to the substrate. Indices are on the axes of each space group's standard setting. Each crystal was relaxed beforehand in r²SCAN+rVV10 in VASP. The learned potential PET-MAD ranked its faces and endings, and with D3 chose the arrangement, and but for magnetic metals and some other magnets set the film's thinning and inner displacements and each slab's far face, which DFT holds as they are. r²SCAN+rVV10 in our DFT code (PAW, 480 eV, dipole correction) relaxed up to 6 Å on each side of the interface, and the same atoms of each slab alone, for up to three pairs of endings. The values are those of the pair with the highest work of separation less the cost of its two cuts, which is the potential's less what the bare slabs gain in DFT. Band edges are those of the unstrained bulk crystals in HSE06, plus any spin–orbit shift from r²SCAN in VASP, lined up by the atoms' potentials in each slab's middle, and followed to the interface along any field there.", "check_against_measurements": {"summary": "The valence offsets were compared with published measurements on 103 pairs, whatever face was measured, and the conduction offsets on 40, many of them derived from measured gaps. They were 0.91 and 0.93 eV off (root mean square). Half of the valence offsets were within 0.38 eV, but 19 missed by over 1 eV, and the worst by 3.9 eV. Sorted afterwards, those with a face that is said to be made neutral by a partly filled plane, or with a warning of a field, did no better than predicting no change, and those with a gap of over 6 eV were about 1.2 eV off. The work and the dipole are unchecked. About a fifth of the library was added after this comparison: most of its magnets, ordered alloys and semimetals, every crystal of over 24 atoms, and those with Pr, Nd or a noble gas.", "properties": {"valence offset": {"bar": "missed, with a mean error in a change of 0.92 eV, against a bar of 0.35 and 1.76 for predicting no change", "least_change_taken_as_resolved": "0.95 eV"}, "conduction offset": {"bar": "missed, with a mean error in a change of 0.70 eV, against a bar of 0.35 and 1.42 for predicting no change", "least_change_taken_as_resolved": "0.95 eV"}}}, "known_limit": "Our DFT code often warns that a k-mesh, which is shifted off Γ, lacks the crystal's symmetry. For 107 bulk crystals with that warning, the HSE06 gaps were within 0.1 eV of VASP's. Its effect on the slabs is untested.", "warnings": ["Nothing tests how far the two crystals would react in time, or whether this interface could be grown. Other faces, endings or oxygen contents can give very different values."], "caution": "Some of these results are doubtful; see the notes after them.", "substrate": {"formula": "LaSeF", "space_group": "P6_3/mmc", "lattice_lengths_A": [4.205, 4.205, 8.193], "face": "(0001)", "cells_in_the_ending": 2, "outer_planes_before_relaxing": "Se, La₂F₂ at 2.0 Å", "on_the_relaxed_bare_face": "each element's outermost atom lies at a depth of 0.0 Å for Se, 1.3 Å for F and 1.6 Å for La", "hse06_gap_eV": 2.45, "r2scan_rvv10_gap_without_spin_orbit_coupling_eV": 2.08, "spin_orbit_coupling_included": true, "bare_ionisation_energy_eV": 7.1, "bare_electron_affinity_eV": 4.66}, "film": {"formula": "CdSe", "space_group": "F-43m", "lattice_lengths_A": [6.111, 6.111, 6.111], "face": "(111)A", "cells_in_the_ending": 4, "outer_planes_before_relaxing": "Se, Cd₄ at 2.6 Å", "on_the_relaxed_bare_face": "each element's outermost atom lies at a depth of 0.0 Å for Se and 1.6 Å for Cd", "note": "The lattice lengths are the unstrained crystal's, and the bare levels the strained film's.", "hse06_gap_eV": 1.39, "r2scan_rvv10_gap_without_spin_orbit_coupling_eV": 1.01, "spin_orbit_coupling_included": true, "bare_ionisation_energy_eV": 6.04, "bare_electron_affinity_eV": 4.65}, "fit": "4 cells of CdSe(111)A on 4 of LaSeF(0001), with [01-1] along [11-20], in 61.3 Å² and 116 atoms; the film is strained by −2.7% and −2.7% in the plane and +2.4% along its normal", "values": {"valence_offset_eV": 0.08, "conduction_offset_eV": -0.98, "work_of_separation_J_per_m2": 1.12, "shortest_distance_across_A": 2.55, "interface_dipole_eV": -0.98, "alignment": "between types I and II, as the two valence edges are nearly level"}, "standard_errors": {}, "definitions": {"valence_offset_eV": "The film's valence edge less the substrate's.", "conduction_offset_eV": "The film's conduction edge less the substrate's.", "work_of_separation_J_per_m2": "The energy to part the interface into two relaxed slabs, with the film still strained.", "shortest_distance_across_A": "The shortest distance between an atom of the substrate and one of the film.", "interface_dipole_eV": "How far joining raises the film's levels against the substrate's, from where a common vacuum level puts them."}, "search": ["the learned potential PET-MAD, with D3's dispersion, relaxed 64 placings of 4 pairs of endings, and has a work of separation of 1.12 J/m² for this one", "LaSeF(0001) is made neutral by a partly filled outer plane, and ends, before relaxing and in 2 cells of its face, in Se, La₂F₂ at 2.0 Å", "CdSe(111)A is made neutral by a partly filled outer plane, and ends, before relaxing and in 4 cells of its face, in Se, Cd₄ at 2.6 Å"], "other_endings": ["in the same DFT with LaSeF ending in LaF, Se₂ at 2.0 Å and CdSe ending in Cd₃, Se₄ at 0.9 Å, which ranks 0.34 J/m² behind: valence offset −0.14 eV, conduction offset −1.20 eV, dipole +0.74 eV and work of separation 0.62 J/m², with a bare ionisation energy of 4.54 eV for LaSeF, a bare ionisation energy of 5.43 eV for CdSe and Cd–F nearest across (its joined cell's furthest atom, of Cd, moved 2.34 Å; less sure, for a field in a slab and a rearranged joined cell)", "in the same DFT with LaSeF ending in LaF, Se₂ at 2.0 Å, which ranks 0.68 J/m² behind: valence offset −1.01 eV, conduction offset −2.07 eV, dipole +0.49 eV and work of separation 0.36 J/m², with a bare ionisation energy of 4.54 eV for LaSeF and Cd–F nearest across (its joined cell's furthest atom, of Se, moved 1.91 Å; less sure, for a field in a slab, a rearranged joined cell and a rearranged bare slab)"], "bonding": "shortest distance across 2.55 Å (Cd–Se, the film's atom first); contacts within 1.17 times their covalent radii and 0.7 Å of both atoms' shortest: Cd–Se 3.3 per nm² at 2.55 Å, Se–La 4.9 per nm² at 3.01–3.07 Å", "structure": {"cell_A": [[-8.411, 0.0, 0.0], [4.205, -7.284, 0.0], [0.0, 0.0, 60.48]], "symbols": "Se La F La F Se Se La F La F Se Se La F La F Se Se La F La F Se Se La F La F Se Se La F La F Se Se La F La F Se Se La F La F Se Se La F La F Se Se La F La F Se Se Se Se Cd Cd Cd Cd Se Se Se Se Cd Cd Cd Cd Se Se Se Se Cd Cd Cd Cd Se Se Se Se Cd Cd Cd Cd Se Se Se Se Cd Cd Cd Cd Se Se Se Se Cd Cd Cd Cd Se Se Se Se Cd Cd Cd Cd Se", "substrate_atoms": 60, "positions_from_the_learned_potential_A": [[-6.18, -3.57, 7.46], [0.09, -2.38, 9.04], [-2.37, -1.37, 8.74], [-2.2, -6.13, 9.49], [-4.11, -4.8, 9.38], [2.03, -3.68, 11.35], [-2.04, -3.6, 11.32], [-2.1, -1.21, 13.39], [0.0, -2.43, 13.39], [-4.21, -4.86, 13.39], [-2.1, -6.07, 13.39], [2.1, -3.64, 15.43], [-2.1, -3.64, 15.43], [0.0, -2.43, 17.48], [-2.1, -1.21, 17.48], [-2.1, -6.07, 17.48], [-4.21, -4.86, 17.48], [2.1, -3.64, 19.53], [-2.1, -3.64, 19.53], [-2.1, -1.21, 21.58], [0.0, -2.43, 21.58], [-4.21, -4.86, 21.58], [-2.1, -6.07, 21.58], [2.1, -3.64, 23.58], [-2.11, -3.71, 23.62], [-0.06, -2.39, 25.61], [-2.1, -1.22, 25.44], [-2.1, -6.07, 25.91], [-4.42, -4.74, 25.87], [-2.11, -3.56, 27.55], [-4.08, -7.21, 7.46], [2.2, -6.02, 9.04], [-0.27, -5.01, 8.74], [-4.3, -2.49, 9.49], [-6.21, -1.16, 9.38], [-0.07, -0.04, 11.35], [0.07, -7.24, 11.32], [0.0, -4.86, 13.39], [2.1, -6.07, 13.39], [-6.31, -1.21, 13.39], [-4.21, -2.43, 13.39], [0.0, 0.0, 15.43], [-4.21, -0.0, 15.43], [2.1, -6.07, 17.48], [0.0, -4.86, 17.48], [-4.21, -2.43, 17.48], [-6.31, -1.21, 17.48], [0.0, 0.0, 19.53], [-4.21, -0.0, 19.53], [0.0, -4.86, 21.58], [2.1, -6.07, 21.58], [-6.31, -1.21, 21.58], [-4.21, -2.43, 21.58], [-4.15, -7.25, 23.63], [-0.06, -7.25, 23.63], [2.1, -6.14, 25.61], [0.2, -4.74, 25.87], [-4.14, -2.39, 25.61], [-6.31, -1.47, 25.89], [-4.14, -0.04, 27.55], [-1.94, -1.36, 53.02], [-3.99, -4.91, 53.02], [0.11, -4.9, 53.02], [0.55, -7.14, 51.86], [2.27, -4.17, 51.86], [-1.94, -3.72, 51.87], [3.98, -7.14, 51.86], [-4.05, -0.09, 49.27], [-6.14, -3.71, 49.27], [-1.94, -3.72, 49.23], [-8.23, -0.09, 49.27], [-1.93, -6.14, 48.28], [0.15, -2.52, 48.28], [-4.03, -2.51, 48.28], [2.27, -6.15, 48.28], [-1.93, -6.15, 45.64], [0.18, -2.51, 45.64], [-4.03, -2.51, 45.64], [2.28, -6.15, 45.64], [-4.03, -4.94, 44.67], [-1.93, -1.3, 44.67], [-6.13, -1.3, 44.67], [0.18, -4.94, 44.67], [-4.03, -4.94, 42.03], [-1.93, -1.3, 42.03], [-6.13, -1.3, 42.03], [0.18, -4.94, 42.03], [-6.13, -3.72, 41.05], [-4.03, -0.08, 41.05], [-8.24, -0.08, 41.05], [-1.93, -3.72, 41.05], [-6.13, -3.72, 38.42], [-4.03, -0.08, 38.42], [-8.24, -0.08, 38.42], [-1.93, -3.72, 38.42], [0.18, -2.51, 37.44], [-1.93, -6.15, 37.44], [2.28, -6.15, 37.44], [-4.03, -2.51, 37.44], [0.18, -2.51, 34.8], [-1.93, -6.15, 34.8], [2.28, -6.15, 34.8], [-4.03, -2.51, 34.8], [-1.93, -1.3, 33.84], [-4.02, -4.94, 33.84], [0.17, -4.94, 33.82], [-6.13, -1.28, 33.82], [-1.94, -1.28, 31.23], [-3.9, -5.0, 31.21], [0.11, -4.96, 31.17], [-6.12, -1.21, 31.18], [-3.96, -0.1, 30.09], [-6.08, -3.74, 30.87], [-1.91, -3.63, 30.1], [-8.29, -0.13, 30.1], [-0.08, -0.03, 27.56]], "relaxed_positions_A": [[-6.18, -3.57, 7.46], [0.09, -2.38, 9.04], [-2.37, -1.37, 8.74], [-2.2, -6.13, 9.49], [-4.11, -4.8, 9.38], [2.03, -3.68, 11.35], [-2.04, -3.6, 11.32], [-2.1, -1.21, 13.39], [0.0, -2.43, 13.39], [-4.21, -4.86, 13.39], [-2.1, -6.07, 13.39], [2.1, -3.64, 15.43], [-2.1, -3.64, 15.43], [0.0, -2.43, 17.48], [-2.1, -1.21, 17.48], [-2.1, -6.07, 17.48], [-4.21, -4.86, 17.48], [2.1, -3.64, 19.53], [-2.1, -3.64, 19.53], [-2.1, -1.21, 21.58], [0.0, -2.43, 21.58], [-4.21, -4.86, 21.58], [-2.1, -6.07, 21.58], [2.1, -3.64, 23.58], [-2.1, -3.72, 23.64], [-0.06, -2.39, 25.62], [-2.1, -1.21, 25.45], [-2.11, -6.07, 25.9], [-4.44, -4.72, 25.91], [-2.11, -3.57, 27.58], [-4.08, -7.21, 7.46], [2.2, -6.02, 9.04], [-0.27, -5.01, 8.74], [-4.3, -2.49, 9.49], [-6.21, -1.16, 9.38], [-0.07, -0.04, 11.35], [0.07, -7.24, 11.32], [0.0, -4.86, 13.39], [2.1, -6.07, 13.39], [-6.31, -1.21, 13.39], [-4.21, -2.43, 13.39], [0.0, 0.0, 15.43], [-4.21, 0.0, 15.43], [2.1, -6.07, 17.48], [0.0, -4.86, 17.48], [-4.21, -2.43, 17.48], [-6.31, -1.21, 17.48], [0.0, 0.0, 19.53], [-4.21, 0.0, 19.53], [0.0, -4.86, 21.58], [2.1, -6.07, 21.58], [-6.31, -1.21, 21.58], [-4.21, -2.43, 21.58], [-4.14, -7.24, 23.64], [-0.07, -7.24, 23.64], [2.1, -6.14, 25.62], [0.24, -4.72, 25.91], [-4.14, -2.39, 25.62], [-6.31, -1.49, 25.92], [-4.16, -0.03, 27.57], [-1.94, -1.36, 53.06], [-3.98, -4.91, 53.05], [0.11, -4.9, 53.05], [0.55, -7.14, 51.89], [2.27, -4.17, 51.89], [-1.94, -3.72, 51.9], [3.98, -7.14, 51.89], [-4.05, -0.09, 49.3], [-6.14, -3.7, 49.3], [-1.93, -3.72, 49.26], [-8.23, -0.09, 49.3], [-1.93, -6.14, 48.31], [0.16, -2.52, 48.31], [-4.02, -2.51, 48.31], [2.27, -6.15, 48.31], [-1.92, -6.15, 45.68], [0.18, -2.51, 45.68], [-4.03, -2.51, 45.68], [2.28, -6.15, 45.68], [-4.03, -4.94, 44.7], [-1.92, -1.29, 44.7], [-6.13, -1.29, 44.7], [0.18, -4.94, 44.7], [-4.03, -4.94, 42.06], [-1.92, -1.29, 42.06], [-6.13, -1.29, 42.06], [0.18, -4.94, 42.06], [-6.13, -3.72, 41.09], [-4.03, -0.08, 41.09], [-8.23, -0.08, 41.09], [-1.92, -3.72, 41.09], [-6.13, -3.72, 38.45], [-4.03, -0.08, 38.45], [-8.23, -0.08, 38.45], [-1.92, -3.72, 38.45], [0.18, -2.51, 37.47], [-1.92, -6.15, 37.47], [2.28, -6.15, 37.47], [-4.03, -2.51, 37.47], [0.18, -2.51, 34.84], [-1.92, -6.15, 34.84], [2.28, -6.15, 34.84], [-4.03, -2.51, 34.84], [-1.92, -1.3, 33.88], [-4.01, -4.94, 33.87], [0.17, -4.94, 33.85], [-6.13, -1.28, 33.85], [-1.93, -1.29, 31.26], [-3.9, -5.0, 31.23], [0.11, -4.97, 31.2], [-6.13, -1.2, 31.2], [-3.95, -0.12, 30.11], [-6.09, -3.74, 30.92], [-1.91, -3.64, 30.12], [-8.29, -0.13, 30.12], [-0.07, -0.03, 27.58]], "largest_force_eV_per_A": 0.063}, "notes_on_the_results": {"warnings": ["LaSeF's bare levels, and so the dipole, are those of its partly filled plane, and may be far from a real surface's. So may the line-up, where the crystals hardly bond.", "The slab of CdSe carries a field, by which its levels are put 0.23 eV lower at the interface than in its middle. The values are less sure for that.", "CdSe's bare levels, and so the dipole, are those of its partly filled plane, and may be far from a real surface's. So may the line-up, where the crystals hardly bond.", "Alone, the slab of CdSe has rearranged, moving an atom of Se by 2.6 Å. Its bare levels are that slab's, and the work is measured against it."]}, "run_times": ["structure search with the learned potential PET-MAD and D3 (116 atoms): 491 s on 16 vCPUs (AMD EPYC).", "r²SCAN+rVV10 potentials and edges of a bulk crystal in our DFT code, 2 runs (2 to 6 atoms): 6 s each on 16 vCPUs (AMD EPYC, Intel Xeon).", "HSE06 band edges of a bulk crystal in our DFT code, 2 runs (2 to 6 atoms): 10 to 11 s each on 16 vCPUs (AMD EPYC, Intel Xeon).", "r²SCAN+rVV10 relaxation of a slab in our DFT code, 7 runs (56 to 116 atoms): 34 to 534 s each on 16 vCPUs (Intel Xeon).", "r²SCAN+rVV10 single point of a slab in our DFT code, 7 runs (56 to 116 atoms): 64 to 505 s each on 16 vCPUs (Intel Xeon)."]}